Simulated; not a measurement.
{"formula": "Sr5Si2As6", "space_group": "Pbam", "property": "effective masses", "method": {"name": "r²SCAN+rVV10 without spin–orbit coupling or phonons, as the bare bands' conductivity masses, averaged over each edge's carriers at 300 K", "program": "The DFT code and BoltzTraP2 26.3.1"}, "notes": ["A carrier's mass is the harmonic mean over directions.", "The distance to the next band is the least at one k-point, among the states within 0.1 eV of the edge.", "Coordinates of k are in the reciprocal axes of the conventional cell."], "caution": "Some of these results are doubtful; see the notes after them.", "values": {"electron_mass_mₑ": 0.24, "electron_masses_by_direction_mₑ": {"along c": 0.12, "along b": 0.42, "along a": 0.49}, "electron_density_of_states_mass_mₑ": 0.25, "effective_density_of_conduction_states_at_300_K_per_cm3": 3.2e+18, "conduction_bottom_at": "Γ", "distance_to_the_next_conduction_band_eV": 0.18, "hole_mass_mₑ": 0.52, "hole_masses_by_direction_mₑ": {"along c": 0.19, "along b": 3.1, "along a": 6.0}, "hole_density_of_states_mass_mₑ": 2.4, "effective_density_of_valence_states_at_300_K_per_cm3": 9.5e+19, "valence_top_at": "near k = (0.22, 0.33, 0)", "distance_to_the_next_valence_band_eV": 0.0}, "structure": {"cell": {"a": 12.245, "b": 13.937, "c": 4.076}, "sites": [["Sr", "2a", 0, 0, 0], ["Sr", "4g", 0.1207, 0.2369, 0], ["Sr", "4g", 0.125, 0.5703, 0], ["Si", "4h", 0.2212, 0.9009, 0.5], ["As", "4g", 0.143, 0.8161, 0], ["As", "4h", 0.0866, 0.3958, 0.5], ["As", "4h", 0.1766, 0.0677, 0.5]], "relaxed_in": "r²SCAN+rVV10", "starting_structure": "a guess, made by putting other elements into another crystal's structure, and relaxing or resizing it with learned potentials"}, "ground_state": {"method": "r²SCAN+rVV10", "program": "dft", "energy_above_hull_meV_per_atom": 49, "magnetic_order": "none"}, "notes_on_the_results": {"notes": ["HSE06 puts the valence top at zone-boundary point k = (0, 0.5, 0), so the holes' masses may differ from these.", "The gap of these bands, 0.27 eV, is well under HSE06's with spin–orbit coupling, 0.56, so a light band's mass is probably too light.", "The remaining notes are on the crystal's structure and ground state.", "In r²SCAN+rVV10, a gap as narrow as this crystal's is often half the real one, or less."], "on_the_method": {"known_error": "These bands' gap is far from HSE06's, which our tests don't cover, and a light band's mass can then be off by a factor of two or more."}}, "run_times": {"this_property": ["r²SCAN+rVV10 single point with band energies, 7 runs (26 atoms, 40 k-points): from 9 s (bands at 1 k-point) to 2.0 min (bands at 194 k-points) on 16 vCPUs, summing to 7.6 min.", "BoltzTraP2, band interpolation and Boltzmann transport (26 atoms, 10 bands, 517 irreducible k-points): 10 s on 4 vCPUs (Intel Xeon).", "Together these used 2.0 vCPU-hours."]}}